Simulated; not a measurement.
{"formula": "TiTaInC", "space_group": "P-3m1", "property": "orbital make-up of the electronic states", "method": {"name": "r²SCAN, with Löwdin's projections of the states", "program": "our DFT code", "known_error": "In our tests on 61 crystals, our DFT code and VASP agreed within 0.05 eV on a centre and 1 point on a share nine times in ten, but another choice of orbitals often changes a share by 10 to 60% of itself, and typically moves a centre by 0.1 eV, or by 0.3 for an early metal's d and 0.7 for a metal's p."}, "notes": ["Our DFT code projects the states on free atoms' orbitals, made orthogonal by Löwdin's method, and our own script averages over energy, so counts and shares are approximate.", "A shell's centre is the mean energy of the middle 80% of its filled states, over all its element's atoms, and its marks are the means around their 10% and 90% points. Its count includes its share of the bonds, so a formally empty shell has one too.", "Energies are from the Fermi level, and states are counted down to −17 eV. A shell may have gaps between its marks, so its centre is a mean and needn't be a level. Weight in a distant band can pull a mark far out, and the centre too.", "Densities of states are of both spins, and are converged to about 5%, except beside narrow peaks and in dips. Those at the Fermi level are averaged over about 0.1 eV, so beside a steep edge they take in its tail.", "The rest of the states lies in shells that aren't named, such as most elements' outer s, or in no orbital, as between the atoms. Most metals' empty p shells aren't projected on, so their neighbours' counts and shares take in part of that weight.", "These states are calculated without spin–orbit coupling, which would split In 5p and Ta 5d."], "structure": {"cell": {"a": 3.139, "c": 14.304}, "sites": [["Ti", "2d", "1/3", "2/3", 0.0776], ["Ta", "2d", "1/3", "2/3", 0.4155], ["In", "2d", "1/3", "2/3", 0.7551], ["C", "1a", 0, 0, 0], ["C", "1b", 0, 0, 0.5]], "relaxed_in": "r²SCAN", "starting_structure": "a guess, made by putting other elements into a structure that a learned potential had relaxed, and scaling its cell"}, "values": {"filled_shells": {"Ti 3d": {"electrons_per_atom": 2.8, "centre_eV": -2.35, "lower_mark_eV": -6.4, "upper_mark_eV": -0.5}, "Ta 5d": {"electrons_per_atom": 3.9, "centre_eV": -3.47, "lower_mark_eV": null, "upper_mark_eV": -0.7}, "In 5s": {"electrons_per_atom": 1.1, "centre_eV": -5.9, "lower_mark_eV": -9.0, "upper_mark_eV": -2.2}, "In 5p": {"electrons_per_atom": 2.3, "centre_eV": -3.36, "lower_mark_eV": -7.7, "upper_mark_eV": -1.2}, "C 2p": {"electrons_per_atom": 3.3, "centre_eV": -4.39, "lower_mark_eV": -6.5, "upper_mark_eV": -2.7}}, "states_at_the_fermi_level_per_eV_per_atom": 0.31, "mean_states_per_eV_per_atom_in_ranges_from_the_fermi_level": {"−1.5 to 0 eV": 0.41, "−0.3 to 0 eV": 0.31, "0 to 0.3 eV": 0.27, "0 to 1.5 eV": 0.55}, "shares_at_the_fermi_level_percent": {"Ta 5d": 55, "Ti 3d": 31, "In 5p": 7, "C 2p": 3, "In 5s": 1, "the rest": 3}, "states_at_the_fermi_level_per_eV_per_atom_of_its_element": {"Ti 3d": 0.38, "Ta 5d": 0.67, "In 5s": 0.009, "In 5p": 0.088, "C 2p": 0.035}}, "ground_state": {"method": "r²SCAN", "program": "our DFT code", "energy_above_hull_meV_per_atom": 24, "magnetic_order": "none"}, "notes_on_the_results": {"notes": ["Part of Ta 5d lies far down, among the s bands, which pull its lower mark down to −8.5 eV, so that isn't given as a value.", "Within 1.5 eV of the Fermi level the density of states, per eV and atom and averaged over about 0.1 eV, is highest (0.83) at the upper end of that range. Within 1.5 eV of the Fermi level it is lowest (0.26) at +0.20 eV."]}, "run_times": {"this_property": ["Our DFT code, r²SCAN single point with density of states (8 atoms, 507 k-points, 2,880-point k-mesh for the density of states): 19 s on 16 vCPUs (Intel Xeon)."]}}